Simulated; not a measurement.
{"formula": "SrPd(PO4)2", "space_group": "C2/c", "property": "effective masses", "method": {"name": "r²SCAN without spin–orbit coupling or phonons, as the bare bands' conductivity masses, averaged over each edge's carriers at 300 K", "program": "The DFT code and BoltzTraP2 26.3.1"}, "notes": ["A carrier's mass is the harmonic mean over directions.", "The distance to the next band is the least at one k-point, among the states within 0.1 eV of the edge.", "Values are capped at 50 mₑ. A heavier mass is only rough, and the interpolation's noise can make it far too light.", "Coordinates of k are in the reciprocal axes of the conventional cell.", "The remaining notes are on the crystal's structure and ground state.", "In our tests on compounds of Rh, Ir, Pd, Pt or Au with oxygen or a halogen, the gap in r²SCAN was typically 30 to 50% narrower than HSE06's, which may itself be too wide."], "caution": "Some of these results are doubtful; see the notes after them.", "values": {"electron_mass_mₑ": 2.6, "electron_masses_by_direction_mₑ": {"along b": 1.1, "at 16° from the normal to the ab plane": 4.7, "at 16° from a": 20}, "electron_density_of_states_mass_mₑ": 5.4, "effective_density_of_conduction_states_at_300_K_per_cm3": 3.1e+20, "conduction_bottom_at": "zone-boundary point k = (0.5, 0.5, −0.5)", "distance_to_the_next_conduction_band_eV": 0.0, "hole_mass_mₑ": 4.2, "hole_masses_by_direction_mₑ": {"along b": 2.1, "along c": 4.2, "normal to the bc plane": "over 50"}, "hole_density_of_states_mass_mₑ": 6.9, "effective_density_of_valence_states_at_300_K_per_cm3": 4.6e+20, "valence_top_at": "Γ", "distance_to_the_next_valence_band_eV": 0.12}, "structure": {"cell": {"a": 16.363, "b": 5.175, "c": 7.976, "beta": 115.53}, "sites": [["Sr", "4e", 0, 0.685, 0.25], ["Pd", "4c", 0.25, 0.25, 0], ["P", "8f", 0.1473, 0.2401, 0.2645], ["O", "8f", 0.0548, 0.2784, 0.1062], ["O", "8f", 0.1429, 0.022, 0.8601], ["O", "8f", 0.1603, 0.4607, 0.4089], ["O", "8f", 0.2305, 0.2344, 0.2252]], "relaxed_in": "r²SCAN", "starting_structure": "a guess, made by putting other elements into another crystal's structure, and relaxing or resizing it with learned potentials"}, "ground_state": {"method": "r²SCAN", "program": "dft", "energy_above_hull_meV_per_atom": 4, "magnetic_order": "none"}, "notes_on_the_results": {"notes": ["Holes, whose edge lies at Γ: 2.12 mₑ along b, 4.20 along c and 390 normal to the bc plane, with a harmonic mean of 4.22. Their density-of-states mass, with all bands and valleys, is 6.91 mₑ. At the edge's own wavevector, the next band lies 0.62 eV lower. Among the states within 0.1 eV of the edge, that vertical distance falls to about 0.12 eV.", "The gap of these bands, 1.30 eV, is well under HSE06's with spin–orbit coupling, 2.60, so their edges may be other states than the real ones, or have other shapes."], "on_the_method": {"known_error": "We have no test on bands as narrow as its holes', whose masses depend strongly on the functional, and whose real carriers often hop as small polarons."}}, "run_times": {"this_property": ["r²SCAN single point with band energies, 5 runs (24 atoms, 36 k-points): from 11 s (bands at 173 k-points) to 23 s (bands at 294 k-points) on 16 vCPUs (AMD EPYC), summing to 91 s.", "r²SCAN single point with band energies (24 atoms, 36 k-points, bands at 1 k-point): 13 s on 4 vCPUs (AMD EPYC).", "BoltzTraP2, band interpolation and Boltzmann transport (24 atoms, 6 bands, 486 irreducible k-points): 8 s on 4 vCPUs (AMD EPYC).", "Together these used 26 vCPU-minutes."]}}